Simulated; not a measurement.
{"property": "nucleation of a metal on a surface: a small cluster, flat against heaped", "metal": "Nb", "atoms": 6, "substrate": "bare monoclinic HfO₂(-111)", "series": ["Nb clusters on bare monoclinic HfO₂(-111), by the number of atoms", "Clusters of 6 atoms on bare monoclinic HfO₂(-111), by the metal", "Clusters of 6 Nb atoms, by the substrate"], "slab": "The slab was cut from the bulk crystal, with 3 trilayers, of which the lowest is held. Its back is bare and relaxed. Its cell has 108 atoms.", "method": "Plane-wave PAW DFT, with a dipole correction, a 2×2 k-mesh and 0.03 eV of Gaussian smearing, from which the energies are extrapolated to none. r²SCAN+rVV10 (cutoff 570 eV) chose the structures. PBEsol (510 eV) and rev-vdW-DF2 (510 eV) relaxed those again wherever they give a value, with no wider search. All are on r²SCAN+rVV10's lattice. HSE06+D3(BJ) (510 eV) gives single points on r²SCAN+rVV10's structures. In the DFT code each final energy had a search for lower electronic states with collinear spins, which doesn't try every magnetic order. There is no spin–orbit, zero-point or thermal term, and no vibrations were calculated. The free atom is in each method's lowest state, which needn't be the real atom's.", "search": "The learned potentials PET-MAD-S v1.6.0 and PET-OMat-S v1.0.0 (with D3) and a third one relaxed 490 random, grown and altered starts, and any that split or came within 4.3 Å of its periodic image was dropped. r²SCAN+rVV10 at 450 eV on a 1×1 k-mesh shifted off Γ began to relax 25 of their low structures, and went on with 5, of which 2 had the full settings. A potential also chose some of the relaxations' steps, but every structure here ends on DFT's own forces (at most 0.06 eV/Å, or 0.08 in the other relaxed methods).", "definitions": "A cluster is heaped if an atom sits on top of others, or stands over 1.2 Å above one and clearly further from the slab, so an upright one counts. Any other is called flat, and can be tilted, puckered or even three-dimensional. Either may be a saddle. One under which a bond of the slab has parted counts apart, as reacted. Reactions, alloying and defects weren't searched for. But for their difference, the energies are of the lower of flat and heaped, and a positive binding is a gain.", "known_errors": "This method missed our own marks against measurements. In r²SCAN+rVV10, dimers' binding on metals had a median error of 47% (0.09 eV; always guessing the measured median gives 34%), too strong in 6 of 14, with the right sign in 10 of 11 changes over 0.1 eV. Lone atoms' binding, nearly all on metals, had a median error of 26% (0.53 eV; always guessing the measured median gives 15%), too strong in 21 of 26, with the right sign in 48 of 62 changes over 0.1 eV. Whether the flat cluster of six is the lower gave the observed wetting in 50 of 59 pairs, and wrongly said 'wets' in 9 and 'does not wet' in 0, while guessing that metals alone are wetted gets 50. No nitride, silica or passivated face was among these. A search of twice the effort from another seed, on 25 random pairs of this sort, ended over 0.1 eV lower for 8 of 129 structures and as much higher for 1 (by at most 1.2 eV, or 11% of that one's binding against free atoms). It found 6 forms that the first hadn't, and missed 3. With a denser mesh (and a metal one layer thicker) or a wider sheet, the binding per atom of 12 clusters of four against free atoms moved by at most 0.09 eV (2%). Heaped less flat moved by at most 0.11 eV (10% of its mean size), but for one case whose new search missed the lowest heap, by 2.0 eV.", "doubts": ["Some of these results are doubtful; see the notes after them."], "note": "Its flat form's atoms differ in height by 1.2 Å, so that form isn't a level layer.", "energies_eV": {"heaped less flat, for the whole cluster (positive if flat is lower)": {"r²SCAN+rVV10": -0.96, "PBEsol": -0.99, "rev-vdW-DF2": -0.98, "HSE06+D3(BJ)": -0.95}, "binding per atom, against lone adatoms": {"r²SCAN+rVV10": 2.17, "PBEsol": 2.71, "rev-vdW-DF2": 2.6, "HSE06+D3(BJ)": 2.21}, "binding of the last atom, against a lone adatom": {"r²SCAN+rVV10": 2.74, "PBEsol": 3.31, "rev-vdW-DF2": 3.13}, "energy per atom over the bulk metal": {"r²SCAN+rVV10": 1.84, "PBEsol": 1.88, "rev-vdW-DF2": 1.81}, "binding per atom, against free atoms": {"r²SCAN+rVV10": 4.92, "PBEsol": 5.83, "rev-vdW-DF2": 5.53, "HSE06+D3(BJ)": 4.93}, "binding against two clusters, of 4 and 2 atoms": {"r²SCAN+rVV10": 2.64, "PBEsol": 3.27, "rev-vdW-DF2": 3.12, "HSE06+D3(BJ)": 2.77}, "binding against two clusters, of 3 and 3 atoms": {"r²SCAN+rVV10": 2.42, "PBEsol": 2.73, "rev-vdW-DF2": 2.6}}, "agreement_on_the_sign": {"heaped less flat, for the whole cluster (positive if flat is lower)": "all 4 methods agree", "binding per atom, against lone adatoms": "all 4 methods agree"}, "structures_in_r²SCAN+rVV10": {"surface_cell_ang": [[11.87, 0.0], [-4.94, 11.03]], "flat": {"shape": "three-dimensional", "raised_atoms": 0, "distances_between_neighbours_ang": [2.2, 2.39, 2.46, 2.48, 2.64, 2.71, 2.86, 2.88, 3.15], "each_atom's_nearest_in_the_slab_ang": ["O 2.22", "O 2.17, O 2.20", "O 2.12", "O 2.12, O 2.13", "Hf 3.11, O 3.49, O 3.57", "O 2.14"], "heights_over_the_clean_slab's_highest_atom_but_H_ang": [1.39, 0.91, 1.44, 0.94, 2.15, 1.6], "largest_move_of_a_slab_atom_but_H_ang": 0.25, "bader_charge_e": 1.39, "atoms'_Hirshfeld_moments_muB": [0.6, -0.2, 0.0, 0.0, 0.0, -0.2], "moment_of_the_cell_muB": 0.0, "highest_filled_and_lowest_empty_level_on_the_mesh_from_the_vacuum_eV": [-3.64, -3.0], "binding_within_the_cluster_lifted_off_and_frozen_eV": 17.41, "binding_of_that_frozen_cluster_to_the_slab_eV": 11.15, "distance_to_its_periodic_image_ang": 6.9, "atoms_from_its_middle_ang": ["Nb 2.14 -0.62 -0.02", "Nb 0.19 1.42 -0.49", "Nb 2.58 1.73 0.03", "Nb -0.31 -1.69 -0.47", "Nb -1.75 0.50 0.75", "Nb -2.85 -1.33 0.19"], "nearest_slab_atoms_ang": ["O 3.09 2.79 -1.72", "O -0.34 -3.62 -1.36", "O -0.78 -1.31 -2.51", "O -3.26 -1.19 -1.90", "O 0.07 3.41 -1.34", "O -0.06 1.12 -2.66", "O 3.20 -1.27 -1.86", "Hf 1.21 -0.67 -2.76", "Hf -2.15 -3.01 -2.29", "Hf 1.30 2.71 -2.91", "Hf 4.29 0.71 -2.17", "Hf -2.06 0.49 -2.34"]}, "heaped": {"shape": "three-dimensional", "raised_atoms": 2, "distances_between_neighbours_ang": [2.29, 2.39, 2.48, 2.48, 2.55, 2.73, 2.73, 2.9, 2.95, 3.05, 3.06, 3.11], "each_atom's_nearest_in_the_slab_ang": ["O 2.21", "O 2.14, O 2.21", "O 2.25, O 2.25", "O 2.16", "O 4.73", "Hf 3.59"], "heights_over_the_clean_slab's_highest_atom_but_H_ang": [1.49, 0.84, 1.03, 1.33, 3.35, 2.44], "largest_move_of_a_slab_atom_but_H_ang": 0.28, "bader_charge_e": 1.14, "atoms'_Hirshfeld_moments_muB": [0.5, 0.0, 0.0, -0.4, 0.1, -0.1], "moment_of_the_cell_muB": 0.0, "highest_filled_and_lowest_empty_level_on_the_mesh_from_the_vacuum_eV": [-3.64, -2.99], "binding_within_the_cluster_lifted_off_and_frozen_eV": 20.78, "binding_of_that_frozen_cluster_to_the_slab_eV": 8.74, "distance_to_its_periodic_image_ang": 8.2, "atoms_from_its_middle_ang": ["Nb 1.74 1.61 -0.26", "Nb -0.54 1.30 -0.91", "Nb -0.73 -1.75 -0.71", "Nb 1.64 -0.86 -0.42", "Nb -0.01 -0.06 1.60", "Nb -2.11 -0.24 0.69"], "nearest_slab_atoms_ang": ["O -0.62 3.30 -1.68", "O 2.57 -1.32 -2.32", "O 2.47 2.75 -2.01", "O -0.70 1.02 -3.10", "O -1.10 -3.74 -1.68", "O -1.41 -1.41 -2.83", "Hf 0.57 -0.74 -3.14", "Hf 0.66 2.63 -3.24", "Hf -2.71 0.35 -2.80", "Hf 3.62 0.70 -2.54", "Hf -2.78 -3.04 -2.67", "O -3.27 2.52 -2.29"]}}, "states_in_HSE06+D3(BJ)": {"flat": {"moment_of_the_cell_muB": 0.0, "highest_filled_and_lowest_empty_level_on_the_mesh_from_the_vacuum_eV": [-3.66, -2.73]}, "heaped": {"moment_of_the_cell_muB": 0.0, "highest_filled_and_lowest_empty_level_on_the_mesh_from_the_vacuum_eV": [-3.65, -2.63]}, "clean slab": {"band_edges_from_the_vacuum_on_a_2x2_mesh_through_Gamma_eV": [-7.52, -1.91]}, "D3's_part_of_heaped_less_flat_which_can_jump_with_coordination_eV": 0.23}, "lone_adatom": {"binding_against_the_free_atom_eV": {"r²SCAN+rVV10": 2.75, "PBEsol": 3.11, "rev-vdW-DF2": 2.94, "HSE06+D3(BJ)": 2.72}, "in_r²SCAN+rVV10": {"each_atom's_nearest_in_the_slab_ang": ["O 2.03, O 2.15"], "heights_over_the_clean_slab's_highest_atom_but_H_ang": [0.73], "largest_move_of_a_slab_atom_but_H_ang": 0.31, "bader_charge_e": 0.51, "atoms'_Hirshfeld_moments_muB": [2.3], "moment_of_the_cell_muB": 3.0, "highest_filled_and_lowest_empty_level_on_the_mesh_from_the_vacuum_eV": [-3.82, -2.62]}}, "free_atom's_unpaired_electrons": {"r²SCAN+rVV10": 5.0, "PBEsol": 5.0, "rev-vdW-DF2": 5.0, "HSE06+D3(BJ)": 5.0}, "bulk_metal_cohesive_energy_eV": {"r²SCAN+rVV10": 6.76, "PBEsol": 7.7, "rev-vdW-DF2": 7.34}, "clean_slab_in_r²SCAN+rVV10": {"band_edges_from_the_vacuum_on_a_2x2_mesh_through_Gamma_eV": [-6.84, -2.35]}, "other_runs": "Those of the lone adatom, the clean slab and the other references are in this pair's record of two atoms, and each smaller cluster's in its own.", "notes_on_the_results": {"doubts": ["With 1 Nb a reacted structure lies lower in r²SCAN+rVV10, so the intact ones that the energies use are only metastable.", "The program questioned the state or energy of the free atom in PBEsol (fractionally_occupied_shell) and the free atom in rev-vdW-DF2 (fractionally_occupied_shell)."]}, "run_times": ["relaxations with a learned potential, and not DFT, 5 runs (114 atoms): 2 to 29 s each on one shared H100.", "search for a cluster's structures on the learned potential PET-MAD-S v1.6.0 (114 atoms): 811 s on 8 vCPUs (Intel Xeon).", "search for a cluster's structures on the learned potential PET-OMat-S v1.0.0 (114 atoms): 459 s on 8 vCPUs (Intel Xeon).", "r²SCAN+rVV10 points of a first look at a cluster, in the DFT code, 14 runs (114 atoms): 490 to 2,479 s each on 8 vCPUs (AMD EPYC, AMD EPYC 9755, Intel Xeon).", "r²SCAN+rVV10 points of a first look at a cluster (first steps chosen on PET-MAD-S v1.6.0, corrected to them), in the DFT code, 5 runs (114 atoms): 1,106 to 1,653 s each on 8 vCPUs (AMD EPYC 9755, Intel Xeon).", "r²SCAN+rVV10 points of a first look at a cluster (first steps chosen on PET-OMat-S v1.0.0, corrected to them), in the DFT code, 6 runs (114 atoms): 579 to 1,252 s each on 8 vCPUs (AMD EPYC, AMD EPYC 9755, Intel Xeon).", "r²SCAN+rVV10 points that relax a cluster (first steps chosen on PET-OMat-S v1.0.0, corrected to them), in the DFT code, 2 runs (114 atoms): 610 to 978 s each on 8 vCPUs (AMD EPYC, Intel Xeon).", "r²SCAN+rVV10 points that relax a cluster, in the DFT code (114 atoms): 1,163 s on 8 vCPUs (Intel Xeon).", "r²SCAN+rVV10 points that relax a cluster (first steps chosen on PET-MAD-S v1.6.0, corrected to them), in the DFT code, 2 runs (114 atoms): 565 to 931 s each on 8 vCPUs (AMD EPYC, AMD EPYC 9755).", "r²SCAN+rVV10 points that relax a cluster, with the search for lower states (first steps chosen on PET-OMat-S v1.0.0, corrected to them), in the DFT code (114 atoms): 2,257 s on 16 vCPUs (AMD EPYC).", "r²SCAN+rVV10 points that relax a cluster, with the search for lower states (first steps chosen on PET-MAD-S v1.6.0, corrected to them), in the DFT code (114 atoms): 4,137 s on 16 vCPUs (Intel Xeon Platinum 8259CL).", "PBEsol points that relax a cluster, with the search for lower states (first steps chosen on PET-OMat-S v1.0.0, corrected to them), in the DFT code (114 atoms): 790 s on 16 vCPUs (AMD EPYC).", "rev-vdW-DF2 points that relax a cluster, with the search for lower states (first steps chosen on PET-OMat-S v1.0.0, corrected to them), in the DFT code (114 atoms): 1,030 s on 16 vCPUs (Intel Xeon).", "HSE06+D3(BJ) single point, with no result as it ran out of memory, 2 runs: 2,573 to 3,553 s each on 32 vCPUs (AMD EPYC, Intel Xeon).", "HSE06+D3(BJ) single point of a cluster on its slab, with the search for lower states, in the DFT code, 2 runs (114 atoms): 157 to 171 s each on one H100.", "r²SCAN+rVV10 single points of a cluster lifted off its slab, with the search for lower states, in the DFT code, 2 runs (6 atoms): 171 to 1,063 s each on 8 vCPUs (AMD EPYC, Intel Xeon).", "PBEsol points that relax a cluster, with the search for lower states (first steps chosen on PET-MAD-S v1.6.0, corrected to them), in the DFT code (114 atoms): 1,219 s on 16 vCPUs (Intel Xeon).", "rev-vdW-DF2 points that relax a cluster, with the search for lower states (first steps chosen on PET-MAD-S v1.6.0, corrected to them), in the DFT code (114 atoms): 1,110 s on 16 vCPUs (AMD EPYC)."]}